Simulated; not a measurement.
{"formula": "Sc3Ru3GaGe2", "space_group": "P-62m", "property": "plasma frequency and Fermi velocity", "method": {"name": "r²SCAN", "program": "The DFT code and BoltzTraP2 26.3.1", "known_error": "In our tests on 28 metals, its plasma frequencies missed the measured ones by 13% in the median and were mostly too high, most of all in the magnets Fe and FeSn, at 1.7 and 2.6 times the measured."}, "notes": ["BoltzTraP2 interpolated the bands from 294 irreducible k-points. The sums over the Fermi surface are at 300 K, without spin–orbit coupling. The plasma frequency is Drude's, unscreened. All electrons are taken to have one mean free path λ, which isn't calculated. Correlations that make electrons heavier are left out."], "caution": "Some of these results are doubtful; see the notes after them.", "values": {"plasma_frequency_eV": 2.79, "rms_fermi_velocity_1e5_m_per_s": 3.44, "resistivity_times_mean_free_path_1e-16_ohm_m2": 23.1, "lowest_plasma_frequency_eV": 1.28, "highest_plasma_frequency_eV": 4.49, "resistivity_times_mean_free_path_along_best_axis_1e-16_ohm_m2": 9.49, "resistivity_times_mean_free_path_along_worst_axis_1e-16_ohm_m2": 81.7}, "structure": {"cell": {"a": 6.997, "c": 3.415}, "sites": [["Sc", "3f", 0.3944, 0, 0], ["Ru", "3g", 0.7399, 0, 0.5], ["Ga", "1a", 0, 0, 0], ["Ge", "2d", "1/3", "2/3", 0.5]], "relaxed_in": "r²SCAN", "starting_structure": "a guess, made by putting other elements into another crystal's structure, and relaxing or resizing it with learned potentials"}, "ground_state": {"method": "r²SCAN", "program": "dft", "energy_above_hull_meV_per_atom": 0, "magnetic_order": "none"}, "notes_on_the_results": {"notes": ["The plasma frequency is 1.28 eV in the ab plane and 4.49 along c, with a root mean square of 2.79. On their own k-mesh, these sums have 0.41 states per eV and atom at the Fermi level.", "The resistivity times λ is 81.7 × 10⁻¹⁶ Ω m² in the ab plane and 9.49 along c, with a harmonic mean of 23.1.", "Its free electrons move almost only along one direction. Such a metal often opens a gap by a Peierls distortion, which needs a larger cell or less symmetry than the relaxation allows."]}, "run_times": {"this_property": ["r²SCAN single point with band energies, 2 runs (9 atoms, 432 k-points): 35 s (bands at 64 k-points) and 39 s (bands at 140 k-points) on 4 vCPUs (AMD EPYC).", "r²SCAN single point with band energies, 3 runs (9 atoms, 432 k-points): from 12 s (bands at 294 k-points) to 19 s (bands at 320 k-points) on 16 vCPUs (AMD EPYC), summing to 49 s.", "BoltzTraP2, band interpolation and Boltzmann transport, 3 runs (9 atoms, 5 bands): from 4 s (64 irreducible k-points) to 5 s (294 irreducible k-points) on 4 vCPUs (AMD EPYC), summing to 14 s.", "Together these used 19 vCPU-minutes."]}}